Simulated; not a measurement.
{"formula": "YZn3As3", "space_group": "Ama2", "property": "band gap", "method": {"name": "HSE06, without phonons or spin–orbit coupling, but for the values that name the coupling", "program": "dft"}, "notes": ["In our tests on 16 gaps under 4 eV, HSE06 with the coupling was 0.2 eV narrower than measured on average, and it can be 1 eV narrower in an ionic crystal.", "Coordinates of k are in the reciprocal axes of the conventional cell."], "structure": {"cell": {"a": 20.312, "b": 7.129, "c": 4.104}, "sites": [["Y", "4a", 0, 0, 0], ["Zn", "4b", 0.25, 0.1884, 0.4179], ["Zn", "8c", 0.1291, 0.3323, 0.0047], ["As", "4b", 0.25, 0.3567, 0.9137], ["As", "8c", 0.0845, 0.1663, 0.5015]], "relaxed_in": "r²SCAN", "starting_structure": "a guess, made by putting other elements into another crystal's structure, and relaxing or resizing it with learned potentials"}, "values": {"band_gap_eV": 0.78, "gap_type": "indirect", "valence_top_at": "Γ", "conduction_bottom_at": "zone-boundary point k = (0, 0.5, 0.5)", "least_direct_gap_eV": 1.52, "least_direct_gap_at": "Γ", "band_gap_with_spin_orbit_eV": 0.73}, "ground_state": {"method": "r²SCAN", "program": "dft", "energy_above_hull_meV_per_atom": 0, "band_gap_eV": 0.49, "magnetic_order": "none"}, "notes_on_the_results": {"notes": ["The gap with spin–orbit coupling is HSE06's, less the 0.05 eV that the coupling takes from the gap in r²SCAN on this structure."], "on_the_method": {"known_error": "In our tests on 27 semiconductors to which it gave under 1 eV, HSE06 missed the measured gap by 0.2 eV on average."}}, "run_times": {"this_property": ["HSE06 single point with band energies (14 atoms, 60 k-points, bands at 4 k-points): 1.7 min on 16 vCPUs (AMD EPYC).", "r²SCAN+SOC single point with band energies (14 atoms, 60 k-points, with a search for the band edges over many further k-points): 92 s on 16 vCPUs (AMD EPYC).", "Together these used 51 vCPU-minutes.", "Of these, the runs added for a study of the band edges with spin–orbit coupling (methods run: r²SCAN+SOC) used 25 vCPU-minutes.", "A calculation may also rest on runs that weren't added for it."]}}